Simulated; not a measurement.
{"formula": "Mg4RhGe", "space_group": "C2/c", "property": "orbital make-up of the electronic states", "method": {"name": "r²SCAN, with Löwdin's projections of the states", "program": "our DFT code", "known_error": "In our tests on 61 crystals, our DFT code and VASP agreed within 0.05 eV on a centre and 1 point on a share nine times in ten, but another choice of orbitals often changes a share by 10 to 60% of itself, and typically moves a centre by 0.1 eV, or by 0.3 for an early metal's d and 0.7 for a metal's p."}, "notes": ["Our DFT code projects the states on free atoms' orbitals, made orthogonal by Löwdin's method, and our own script averages over energy, so counts and shares are approximate.", "A shell's centre is the mean energy of the middle 80% of its filled states, over all its element's atoms, and its marks are the means around their 10% and 90% points. Its count includes its share of the bonds, so a formally empty shell has one too.", "Energies are from the Fermi level, and states are counted down to −12 eV, or −17 for Ge 4s and Ge 4p. A shell may have gaps between its marks, so its centre is a mean and needn't be a level. Weight in a distant band can pull a mark far out, and the centre too.", "Densities of states are of both spins, and are converged to about 5%, except beside narrow peaks and in dips. Those at the Fermi level are averaged over about 0.1 eV, so beside a steep edge they take in its tail."], "caution": "Some of these results are doubtful; see the notes after them.", "values": {"filled_shells": {"Rh 4d": {"electrons_per_atom": 9.0, "centre_eV": -2.12, "lower_mark_eV": -3.3, "upper_mark_eV": -0.8}, "Ge 4s": {"electrons_per_atom": 1.8, "centre_eV": -8.58, "lower_mark_eV": -9.5, "upper_mark_eV": -3.7}, "Ge 4p": {"electrons_per_atom": 4.3, "centre_eV": -2.57, "lower_mark_eV": -4.6, "upper_mark_eV": -0.8}}, "states_at_the_fermi_level_per_eV_per_atom": 0.41, "mean_states_per_eV_per_atom_in_ranges_from_the_fermi_level": {"−1.5 to 0 eV": 0.52, "−0.3 to 0 eV": 0.44, "0 to 0.3 eV": 0.41, "0 to 1.5 eV": 0.35}, "shares_at_the_fermi_level_percent": {"Rh 4d": 21, "Ge 4p": 20, "Ge 4s": 2, "the rest": 58}, "states_at_the_fermi_level_per_eV_per_atom_of_its_element": {"Rh 4d": 0.52, "Ge 4s": 0.04, "Ge 4p": 0.48}}, "structure": {"cell": {"a": 8.403, "b": 12.079, "c": 5.708, "beta": 121.58}, "sites": [["Mg", "8f", 0.1149, 0.1726, 0.076], ["Mg", "8f", 0.2063, 0.4444, 0.2727], ["Rh", "4e", 0, 0.0089, 0.25], ["Ge", "4e", 0, 0.638, 0.25]], "relaxed_in": "r²SCAN", "starting_structure": "a guess, made by putting other elements into a known structure and scaling its cell"}, "ground_state": {"method": "r²SCAN", "program": "our DFT code", "energy_above_hull_meV_per_atom": 134, "magnetic_order": "none"}, "notes_on_the_results": {"notes": ["Within 1.5 eV of the Fermi level the density of states, per eV and atom and averaged over about 0.1 eV, is highest (0.90) at the lower end of that range. Within 1.5 eV of the Fermi level it is lowest (0.22) at −0.45 eV.", "The rest of the states lies in shells that aren't named, such as most elements' outer s, or in no orbital, as between the atoms. At the Fermi level it is so large that the named shells are a poor description. Most metals' empty p shells aren't projected on, so their neighbours' counts and shares take in part of that weight."]}, "run_times": {"this_property": ["Our DFT code, r²SCAN single point with density of states (12 atoms, 7×7×7 k-mesh, 13×13×13 k-mesh for the density of states): 57 s on 16 vCPUs (AMD EPYC)."]}}